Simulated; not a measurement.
{"formula": "Hf3Pt2Si3", "space_group": "Cmcm", "property": "plasma frequency and Fermi velocity", "method": {"name": "r²SCAN", "program": "The DFT code and BoltzTraP2 26.3.1", "known_error": "In our tests on 28 metals, its plasma frequencies missed the measured ones by 13% in the median and were mostly too high, most of all in the magnets Fe and FeSn, at 1.7 and 2.6 times the measured."}, "notes": ["BoltzTraP2 interpolated the bands from 380 irreducible k-points. The sums over the Fermi surface are at 300 K, without spin–orbit coupling. The plasma frequency is Drude's, unscreened. All electrons are taken to have one mean free path λ, which isn't calculated. Correlations that make electrons heavier are left out."], "values": {"plasma_frequency_eV": 3.36, "rms_fermi_velocity_1e5_m_per_s": 4.49, "resistivity_times_mean_free_path_1e-16_ohm_m2": 20.8, "lowest_plasma_frequency_eV": 2.86, "highest_plasma_frequency_eV": 3.88, "resistivity_times_mean_free_path_along_best_axis_1e-16_ohm_m2": 16.4, "resistivity_times_mean_free_path_along_worst_axis_1e-16_ohm_m2": 26.1}, "structure": {"cell": {"a": 3.929, "b": 10.268, "c": 13.025}, "sites": [["Hf", "4c", 0, 0.1373, 0.25], ["Hf", "8f", 0, 0.4351, 0.1218], ["Pt", "8f", 0, 0.2772, 0.5907], ["Si", "4c", 0, 0.8528, 0.25], ["Si", "8f", 0, 0.1012, 0.0408]], "relaxed_in": "r²SCAN", "starting_structure": "a guess, made by putting other elements into another crystal's structure, and relaxing or resizing it with learned potentials"}, "ground_state": {"method": "r²SCAN", "program": "dft", "energy_above_hull_meV_per_atom": 34, "magnetic_order": "none"}, "notes_on_the_results": {"notes": ["The plasma frequency is 3.88 eV along b, 3.27 along c and 2.86 along a, with a root mean square of 3.36. On their own k-mesh, these sums have 0.35 states per eV and atom at the Fermi level.", "The resistivity times λ is 16.4 × 10⁻¹⁶ Ω m² along b, 22.3 along c and 26.1 along a, with a harmonic mean of 20.8."]}, "run_times": {"this_property": ["r²SCAN single point with band energies, 5 runs (16 atoms, 160 k-points): from 20 s (bands at 60 k-points) to 59 s (bands at 320 k-points) on 16 vCPUs (Intel Xeon), summing to 3.2 min.", "BoltzTraP2, band interpolation and Boltzmann transport, 3 runs (16 atoms): from 3 s (7 bands, 60 irreducible k-points) to 5 s (8 bands, 380 irreducible k-points) on 4 vCPUs (AMD EPYC), summing to 13 s.", "Together these used 52 vCPU-minutes."]}}